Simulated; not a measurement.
{"property": "segregation of a dopant, solute or vacancy to a planar fault", "host": "Al3Sc", "host_structure": "L1₂", "fault": "coherent twin boundary on (1 1 1)", "guest": "Mn on a site of Sc", "series": ["Guests on sites of Sc at the coherent twin boundary on (1 1 1) in L1₂ Al3Sc"], "definition": "A segregation energy is that of the cell with the guest at a site, less that with it at the reference, 7.1 Å from the fault's middle. A negative one means that the fault binds the guest. The crystal is mirrored across the boundary.", "method": "r²SCAN in our DFT code, with plane waves and PAW, in a fixed periodic cell of 168 sites, in which the faults lie 16 Å apart and the guest 10.0 Å from its images. The learned potential PET-MAD, which knows no charge, relaxed 12 starts, with the guest or its neighbours pushed off each site. r²SCAN relaxed every atom, from each ideal site and from a form off it, keeping each start's symmetry. The plane waves faded out smoothly about a cutoff of 480 eV, with Gaussian smearing of 0.2 eV, and energies are taken to zero width. It was relaxed on 3×3×1 k-points, and its energy is on 7×7×2. Our DFT code's search for lower electronic states ran on each final structure, on the coarser mesh, and included magnetic ones. PBEsol and RPBE repeated the main sites as single points on r²SCAN's structures, at 360 and 360 eV. The structures were scaled by 0.996 for PBEsol and 1.013 for RPBE, which brings the pure host to that functional's own volume. As one of a random few per cent, r²SCAN's single points were repeated in VASP 6.6.1, at 520 eV and from our DFT code's moments, on the coarser mesh and with our DFT code's change to the finer one added. There is no spin–orbit coupling, and no vibration or temperature. Neighbours are listed out to 3.53 Å, or to 1.22 times the nearest one's distance if that is more.", "known_errors": "These segregation energies haven't been checked against measurements. Wider or longer cells, or denser k-meshes, moved the energies of ten substitutional solutes in nonmagnetic elemental metals by 0.005 eV (5%) on average, and at most by 0.02. Larger cells weren't tried in compounds. A search with three times the starts and no symmetry changed one of 13 cases drawn at random, none of them an interstitial, by over 0.01 eV. That was Ni in TiN, by 0.06, which can leave its site in several directions. A metal's expansion is an estimate, corrected by the finer mesh's stress and a guessed stiffness, and can differ by 0.05 Å from its relaxed structure's.", "doubts": ["Some of these results are doubtful; see the notes after them."], "segregation_energy_on_the_site_nearest_the_fault's_middle_eV": {"r2SCAN": -0.046, "PBEsol": -0.002, "RPBE": -0.008, "r2SCAN in VASP": -0.049}, "agreement": "A method is within 0.01 of zero, so the sign is unsure. They span 0.047, or 179% of their mean size.", "lowest_site_near_the_fault": {"height_ang": -2.33, "segregation_energy_eV": {"r2SCAN": -0.075, "PBEsol": -0.114, "RPBE": -0.091, "r2SCAN in VASP": -0.074}}, "sites": [{"height_ang": 0.0, "segregation_energy_eV": {"r2SCAN": -0.046, "PBEsol": -0.002, "RPBE": -0.008, "r2SCAN in VASP": -0.049}, "r2SCAN": {"without_the_guest": {"neighbours_ang": "6 Al at 2.878, 6 Al at 2.891", "bader_charge_e": 1.27}, "neighbours_ang": "6 Al at 2.814, 6 Al at 2.836", "move_off_the_site_ang": 0.0, "bader_charge_e": 0.1, "moment_muB": 3.55, "segregation_on_the_coarser_mesh_eV": -0.023}}, {"height_ang": -2.33, "segregation_energy_eV": {"r2SCAN": -0.075, "PBEsol": -0.114, "RPBE": -0.091, "r2SCAN in VASP": -0.074}, "r2SCAN": {"without_the_guest": {"neighbours_ang": "6 Al at 2.890, 3 Al at 2.898, 3 Al at 2.914", "bader_charge_e": 1.26}, "neighbours_ang": "3 Al at 2.777, 6 Al at 2.832, 3 Al at 2.896", "move_off_the_site_ang": 0.1, "bader_charge_e": 0.0, "moment_muB": 3.46, "segregation_on_the_coarser_mesh_eV": -0.085}}, {"height_ang": -4.69, "segregation_energy_eV": {"r2SCAN": 0.045}, "r2SCAN": {"without_the_guest": {"neighbours_ang": "3 Al at 2.878, 6 Al at 2.890, 3 Al at 2.896", "bader_charge_e": 1.26}, "neighbours_ang": "3 Al at 2.812, 6 Al at 2.838, 3 Al at 2.843", "move_off_the_site_ang": 0.01, "bader_charge_e": 0.08, "moment_muB": 3.51, "segregation_on_the_coarser_mesh_eV": 0.047}}, {"height_ang": -7.06, "role": "the reference", "stands_at_eV": 0.0, "r2SCAN": {"without_the_guest": {"neighbours_ang": "9 Al at 2.889, 3 Al at 2.893", "bader_charge_e": 1.26}, "neighbours_ang": "6 Al at 2.829, 6 Al at 2.836", "move_off_the_site_ang": 0.01, "bader_charge_e": 0.06, "moment_muB": 3.48}}], "change_in_the_fault's_energy_for_each_percent_of_those_sites_mJ_per_m2": {"about": "It's an estimate for dilute guests spread at random, with no segregation. One part sums the energies on the 3 atomic planes of Sc nearest the fault, and is uncertain by about 0.7, from the reference alone. The other is from the fault's own stress, as each per cent changes the lattice by −0.032%, taken as alike along all axes.", "r2SCAN": -0.5, "its_parts": {"from_the_sites": -1.1, "from_the_lattice": 0.6}}, "relaxation_volume_at_the_reference_from_the_cell's_pressure_r2SCAN_ang3": -6.5, "clean_fault_r2SCAN": {"energy_mJ_per_m2": 72.7, "expansion_along_the_normal_ang": -0.05, "volume_for_each_site_ang3": 17.02}, "perfect_crystal_r2SCAN": {"space_group": "Pm-3m (221)", "unstrained_cell_to_which_the_indices_refer": {"a_ang": 4.087, "b_ang": 4.087, "c_ang": 4.087, "alpha": 90.0, "beta": 90.0, "gamma": 90.0}, "bulk_modulus_at_fixed_shape_and_sites_GPa": 94}, "structures_r2SCAN": {"about": "The atoms are those nearest the guest, in Å from it, with z along the fault's normal.", "cell_ang": [[8.669, -5.005, 0.0], [0.0, 10.01, 0.0], [0.0, 0.0, 32.951]], "at_a_height_of_0.0_ang": ["Mn 0.000 0.000 0.000", "Al -1.418 -0.818 -2.289", "Al 0.000 1.637 -2.289", "Al 1.418 -0.818 -2.289", "Al 1.418 -0.818 2.289", "Al 0.000 1.637 2.289", "Al -1.418 -0.818 2.289", "Al 1.367 2.485 0.000", "Al 2.835 -0.058 0.000", "Al -1.468 -2.426 0.000", "Al 1.468 -2.426 0.000", "Al -2.835 -0.058 0.000", "Al -1.367 2.485 0.000", "Sc 2.919 1.685 -2.331", "Sc 2.919 1.685 2.331", "Sc 0.000 -3.371 -2.331", "Sc 0.000 -3.371 2.331", "Sc -2.919 1.685 -2.331", "Sc -2.919 1.685 2.331", "Al -4.226 -2.440 0.000", "Al 0.000 4.880 0.000", "Al 4.226 -2.440 0.000", "Al 1.443 0.833 -4.672", "Al 0.000 -1.666 -4.672", "Al -1.443 0.833 -4.672", "Al -1.443 0.833 4.672", "Al 0.000 -1.666 4.672", "Al 1.443 0.833 4.672", "Al 4.320 -0.824 -2.331", "Al -2.874 -3.330 -2.331"], "at_the_reference": ["Mn 0.000 0.000 0.000", "Al 1.417 0.818 2.306", "Al 0.000 -1.636 2.306", "Al -1.417 0.818 2.306", "Al -1.418 -0.819 -2.308", "Al 0.000 1.637 -2.308", "Al 1.418 -0.819 -2.308", "Al 2.836 -0.001 -0.001", "Al 1.417 2.457 -0.001", "Al 1.419 -2.456 -0.001", "Al -1.419 -2.456 -0.001", "Al -1.417 2.457 -0.001", "Al -2.836 -0.001 -0.001", "Sc 2.915 1.683 -2.361", "Sc 0.000 -3.366 -2.361", "Sc -2.915 1.683 -2.361", "Sc -2.915 -1.683 2.368", "Sc 2.915 -1.683 2.368", "Sc 0.000 3.366 2.368", "Al -1.443 -0.833 4.688", "Al 0.000 1.666 4.688", "Al 1.443 -0.833 4.688", "Al 1.445 0.834 -4.698", "Al 0.000 -1.669 -4.698", "Al -1.445 0.834 -4.698", "Al 4.321 -0.830 -2.349", "Al -2.879 -3.327 -2.349", "Al -1.442 4.157 -2.349", "Al 1.442 4.157 -2.349", "Al 2.879 -3.327 -2.349"]}, "notes_on_the_results": {"doubts": ["The two farthest sites differ by 0.045 eV, or 60% of the largest energy near the fault, so the reference is that uncertain."]}, "run_times": ["r²SCAN relaxation of the perfect crystal, in our DFT code (4 atoms): 14 s on 8 vCPUs (AMD EPYC).", "a search of a boundary's structures on the learned potential PET-MAD (56 atoms): 54 s on 16 vCPUs (AMD EPYC).", "r²SCAN relaxation of a fault, with single points of it and of the perfect crystal, in our DFT code (56 atoms): 358 s on 16 vCPUs (AMD EPYC).", "a search of a guest's sites and forms on the learned potential PET-MAD (168 atoms): 73 s on 16 vCPUs (AMD EPYC).", "r²SCAN runs of the wide cell without a guest, in our DFT code, 2 runs (168 atoms): 114 to 135 s each on 16 vCPUs (AMD EPYC, Intel Xeon).", "r²SCAN relaxation and single point of a guest at one site, in our DFT code, 8 runs (168 atoms): 406 to 1,813 s each on 32 vCPUs (AMD EPYC, AMD EPYC 9755, Intel Xeon).", "PBEsol search for the perfect crystal's volume, in our DFT code (4 atoms): 5 s on 8 vCPUs (AMD EPYC).", "PBEsol single points on r²SCAN's structures, in our DFT code, 3 runs (168 atoms): 251 to 466 s each on 16 vCPUs (AMD EPYC 9755, Intel Xeon 6975P-C).", "RPBE search for the perfect crystal's volume, in our DFT code (4 atoms): 6 s on 8 vCPUs (AMD EPYC).", "RPBE single points on r²SCAN's structures, in our DFT code, 3 runs (168 atoms): 293 to 577 s each on 16 vCPUs (AMD EPYC, Intel Xeon)."]}